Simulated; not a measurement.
{"formula": "Fr2KGa3F12", "space_group": "R-3m", "property": "lattice thermal conductivity", "of": {"temperature_K": 300}, "method": {"name": "harmonic phonons by finite displacements in r²SCAN", "program": "Our DFT code for the forces and phonopy 4.13 for the interpolation, with our own scripts for the force constants and sums", "known_error": "In our tests of r²SCAN, 11 of 136 crystals with a measured structure had an imaginary mode, and in 7 crystals whose lowest mode was at 20i to 73i cm⁻¹, VASP's lay within 9 cm⁻¹ of it."}, "notes": ["Wavevectors q are in the reciprocal axes of the conventional cell.", "The vibrations are calculated without spin–orbit coupling, which can shift them with such heavy atoms.", "The remaining notes are on the crystal's structure and ground state.", "Nearly all the compounds of Fr from which the hull is built are copies of like elements' compounds, so a missing competing phase is likelier than usual.", "The gap of a halide in r²SCAN is typically 25 to 35% too narrow, by our tests."], "caution": "Some of these results are doubtful; see the notes after them.", "values": {"conductivity_W_per_m_K": null}, "structure": {"cell": {"a": 7.4, "c": 18.91}, "sites": [["Fr", "6c", 0, 0, 0.3848], ["K", "3a", 0, 0, 0], ["Ga", "9d", 0.5, 0, 0.5], ["F", "18h", 0.1262, 0.8738, 0.1596], ["F", "18h", 0.156, 0.844, 0.737]], "relaxed_in": "r²SCAN", "starting_structure": "a guess, made by putting other elements into another crystal's structure, with its cell estimated from like compounds, by learned potentials and a fit to DFT's volumes"}, "ground_state": {"method": "r²SCAN", "program": "our DFT code", "energy_above_hull_meV_per_atom": 0, "magnetic_order": "none"}, "notes_on_the_results": {"notes": ["No conductivity was calculated, since the Boltzmann equation needs every phonon to be real.", "There are imaginary modes at 2 of the 4 wavevectors that were calculated. The lowest calculated mode is 37i cm⁻¹ at q = (0, 0, 3/2). It has 63% of its kinetic energy on F and 33% on Fr. F moves furthest. So the crystal would distort at 0 K, unless zero-point motion prevents it. Heat can make such a structure stable, which harmonic phonons can't show."]}, "run_times": {"this_property": ["Our DFT code, r²SCAN single point (18 atoms, 4×4×4 k-mesh): 23 s on 4 vCPUs (Intel Xeon).", "Our DFT code, r²SCAN single point, 56 runs: from 24 s (18 atoms, 4×4×4 k-mesh) to 2.0 min (36 atoms, 32 k-points) on 16 vCPUs (Intel Xeon), summing to 57 min.", "Our DFT code, r²SCAN DFPT permittivity and Born charges with their ground state (18 atoms, 3×3×3 k-mesh): 49 s on 16 vCPUs (Intel Xeon).", "phonopy, phonon spectrum and thermal properties from given force constants (18 atoms): 14 s on 4 vCPUs (Intel Xeon).", "phonopy, phonon density of states from given force constants (18 atoms): 7 s on 4 vCPUs (Intel Xeon).", "Together these used 15 vCPU-hours."]}}